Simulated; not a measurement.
{"series": "Os in place of Mo at the dislocations of Mo", "what_changes": "the dislocation", "about": "These values are gathered from the members' own records, and the series may have further members that aren't given here. A pair of members is compared in the methods that have both. The methods disagree on it if two put it in opposite orders, each by more than any stated margin, and it's otherwise too close to tell if one is within that margin. Signs are counted likewise. A percentage is null where the mean size is within the margin. Agreement between methods doesn't show that they're right.", "quantities": [{"quantity": "the binding energy at the best place found, in eV (positive for attraction)", "methods_and_checks": ["Plane-wave PAW DFT, on periodic arrays of dislocations 1 to 4 nm apart. PBEsol relaxed the structures, or RPBE those of Fe, Co and Ni, and the other methods are single points. This kind of calculation narrowly missed its check against measurements. r²SCAN gave 9 of 13 bindings within a factor of 1.5 (median error 18%), while H in Al, N in Fe, O in Ta and Ag in Al were 36 to 70% too weak. Differences between like cases had 13 of 16 signs right, but a median error of 53%, where 50% was allowed. That covers only the hosts Al, Fe, Ni, Cu, Ag, Ta and W."], "members": [{"member": "1/2⟨111⟩ edge dislocation", "PBEsol": 0.74, "r²SCAN": 0.79, "RPBE": 0.74}, {"member": "1/2⟨111⟩ screw dislocation", "PBEsol": 0.47, "r²SCAN": 0.41, "RPBE": 0.43}, {"member": "1/2⟨111⟩ 71° mixed dislocation", "PBEsol": 0.62, "r²SCAN": 0.62, "RPBE": 0.6}, {"member": "⟨100⟩ edge dislocation", "PBEsol": 1.05, "r²SCAN": 1.13, "RPBE": 1.04}], "agreement": {"margin": 0.03, "all methods": {"on_each_member's_sign": {"agree": 4, "disagree": 0}, "on_each_pair's_order": {"agree": 6, "disagree": 0}}, "r²SCAN against PBEsol": {"on_each_member's_sign": {"agree": 4, "disagree": 0}, "on_each_pair's_order": {"agree": 6, "disagree": 0}, "mean_difference": 0.0175, "mean_absolute_difference_as_percent_of_the_mean_size": 6.6, "mean_absolute_difference_in_changes_between_members_as_percent_of_their_mean_size": 25.3}, "RPBE against PBEsol": {"on_each_member's_sign": {"agree": 4, "disagree": 0}, "on_each_pair's_order": {"agree": 6, "disagree": 0}, "mean_difference": -0.0175, "mean_absolute_difference_as_percent_of_the_mean_size": 2.4, "mean_absolute_difference_in_changes_between_members_as_percent_of_their_mean_size": 7.0}}}]}